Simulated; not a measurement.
{"series": "Diffusion of Zr along interfaces of Mo (bcc)", "what_changes": "the liner or cap", "about": "These values are gathered from the members' own records, and the series may have further members that aren't given here. A pair of members is compared in the methods that have both. The methods disagree on it if two put it in opposite orders, each by more than any stated margin, and it's otherwise too close to tell if one is within that margin. Signs are counted likewise. A percentage is null where the mean size is within the margin. Agreement between methods doesn't show that they're right.", "quantities": [{"quantity": "activation energy in the easiest direction, in eV", "methods_and_checks": ["r²SCAN forms and saddles in the DFT code, from a learned potential's search, with the other methods as single points on those structures, scaled to their own lattices. They're at 0 K, with one defect in a small periodic cell. Each activation energy counts from the lowest state in its own cell, so an interface that binds the mover can have a higher one than the crystal and still carry more. H, B, C, N and O were made to travel only as interstitials. Guests weren't tried inside the liner or cap. This sort missed its lab check, of activation energies along wires' interfaces. Differences between liners or caps were off by 0.39 eV, or 128% of their measured size. Real liners and caps are often amorphous, and ours are crystals."], "members": [{"member": "coincidence interface of Mo(001) with TiN(001)", "r²SCAN": 3.09, "PBEsol": 3.01, "RPBE": 2.89}, {"member": "coincidence interface of Mo(110) with Ti-terminated TiN(111)", "r²SCAN": 4.28, "PBEsol": 4.19, "RPBE": 3.88}, {"member": "coincidence interface of Mo(110) with β-Si3N4(0001)", "note": "For Zr in place of Mo, with one Mo vacancy, at the interface: in this narrow cell it can travel through its periodic image, by a closed row of displaced atoms or by leaving a part of itself behind, which is no lone defect's route. Such forms, and the hops whose proposed paths do so, were set aside. ", "r²SCAN": 4.47, "PBEsol": 4.59, "RPBE": 4.02}], "agreement": {"margin": 0.05, "all methods": {"on_each_member's_sign": {"agree": 3, "disagree": 0}, "on_each_pair's_order": {"agree": 3, "disagree": 0}}, "PBEsol against r²SCAN": {"on_each_member's_sign": {"agree": 3, "disagree": 0}, "on_each_pair's_order": {"agree": 3, "disagree": 0}, "mean_difference": -0.0167, "mean_absolute_difference_as_percent_of_the_mean_size": 2.4, "mean_absolute_difference_in_changes_between_members_as_percent_of_their_mean_size": 15.2}, "RPBE against r²SCAN": {"on_each_member's_sign": {"agree": 3, "disagree": 0}, "on_each_pair's_order": {"agree": 3, "disagree": 0}, "mean_difference": -0.35, "mean_absolute_difference_as_percent_of_the_mean_size": 8.9, "mean_absolute_difference_in_changes_between_members_as_percent_of_their_mean_size": 18.1}}}, {"quantity": "segregation energy of the lowest state, in eV (negative where it's bound)", "methods_and_checks": ["r²SCAN forms and saddles in the DFT code, from a learned potential's search, with the other methods as single points on those structures, scaled to their own lattices. They're at 0 K, with one defect in a small periodic cell. Each activation energy counts from the lowest state in its own cell, so an interface that binds the mover can have a higher one than the crystal and still carry more. H, B, C, N and O were made to travel only as interstitials. Guests weren't tried inside the liner or cap. This sort missed its lab check, of activation energies along wires' interfaces. Differences between liners or caps were off by 0.39 eV, or 128% of their measured size. Real liners and caps are often amorphous, and ours are crystals."], "members": [{"member": "coincidence interface of Mo(001) with TiN(001)", "r²SCAN": -1.54, "PBEsol": -1.47, "RPBE": -1.41}, {"member": "coincidence interface of Mo(110) with Ti-terminated TiN(111)", "r²SCAN": 0.12, "PBEsol": 0.12, "RPBE": 0.13}, {"member": "coincidence interface of Mo(110) with β-Si3N4(0001)", "note": "For Zr in place of Mo, with one Mo vacancy, at the interface: in this narrow cell it can travel through its periodic image, by a closed row of displaced atoms or by leaving a part of itself behind, which is no lone defect's route. Such forms, and the hops whose proposed paths do so, were set aside. ", "r²SCAN": -1.66, "PBEsol": -1.58, "RPBE": -1.48}], "agreement": {"margin": 0.05, "all methods": {"on_each_member's_sign": {"agree": 3, "disagree": 0}, "on_each_pair's_order": {"agree": 3, "disagree": 0}}, "PBEsol against r²SCAN": {"on_each_member's_sign": {"agree": 3, "disagree": 0}, "on_each_pair's_order": {"agree": 3, "disagree": 0}, "mean_difference": 0.05, "mean_absolute_difference_as_percent_of_the_mean_size": 4.5, "mean_absolute_difference_in_changes_between_members_as_percent_of_their_mean_size": 4.5}, "RPBE against r²SCAN": {"on_each_member's_sign": {"agree": 3, "disagree": 0}, "on_each_pair's_order": {"agree": 3, "disagree": 0}, "mean_difference": 0.107, "mean_absolute_difference_as_percent_of_the_mean_size": 9.6, "mean_absolute_difference_in_changes_between_members_as_percent_of_their_mean_size": 9.6}}}, {"quantity": "activation energy in the easiest direction less the perfect crystal's, in eV", "methods_and_checks": ["r²SCAN forms and saddles in the DFT code, from a learned potential's search, with the other methods as single points on those structures, scaled to their own lattices. They're at 0 K, with one defect in a small periodic cell. Each activation energy counts from the lowest state in its own cell, so an interface that binds the mover can have a higher one than the crystal and still carry more. H, B, C, N and O were made to travel only as interstitials. Guests weren't tried inside the liner or cap. This sort missed its lab check, of activation energies along wires' interfaces. Differences between liners or caps were off by 0.39 eV, or 128% of their measured size. Real liners and caps are often amorphous, and ours are crystals."], "members": [{"member": "coincidence interface of Mo(001) with TiN(001)", "r²SCAN": -1.25, "PBEsol": -1.16, "RPBE": -1.01}, {"member": "coincidence interface of Mo(110) with Ti-terminated TiN(111)", "r²SCAN": -0.06, "PBEsol": 0.01, "RPBE": -0.02}, {"member": "coincidence interface of Mo(110) with β-Si3N4(0001)", "note": "For Zr in place of Mo, with one Mo vacancy, at the interface: in this narrow cell it can travel through its periodic image, by a closed row of displaced atoms or by leaving a part of itself behind, which is no lone defect's route. Such forms, and the hops whose proposed paths do so, were set aside. ", "r²SCAN": 0.13, "PBEsol": 0.41, "RPBE": 0.12}], "agreement": {"margin": 0.05, "all methods": {"on_each_member's_sign": {"agree": 2, "disagree": 0, "too_close_to_tell": 1}, "on_each_pair's_order": {"agree": 3, "disagree": 0}}, "PBEsol against r²SCAN": {"on_each_member's_sign": {"agree": 2, "disagree": 0, "too_close_to_tell": 1}, "on_each_pair's_order": {"agree": 3, "disagree": 0}, "mean_difference": 0.147, "mean_absolute_difference_as_percent_of_the_mean_size": 30.6, "mean_absolute_difference_in_changes_between_members_as_percent_of_their_mean_size": 15.2}, "RPBE against r²SCAN": {"on_each_member's_sign": {"agree": 2, "disagree": 0, "too_close_to_tell": 1}, "on_each_pair's_order": {"agree": 3, "disagree": 0}, "mean_difference": 0.09, "mean_absolute_difference_as_percent_of_the_mean_size": 20.1, "mean_absolute_difference_in_changes_between_members_as_percent_of_their_mean_size": 18.1}}}, {"quantity": "activation energy of that mover's dilute flux in the easiest direction less the perfect crystal's, in eV (with the segregation energy counted)", "methods_and_checks": ["r²SCAN forms and saddles in the DFT code, from a learned potential's search, with the other methods as single points on those structures, scaled to their own lattices. They're at 0 K, with one defect in a small periodic cell. Each activation energy counts from the lowest state in its own cell, so an interface that binds the mover can have a higher one than the crystal and still carry more. H, B, C, N and O were made to travel only as interstitials. Guests weren't tried inside the liner or cap. This sort missed its lab check, of activation energies along wires' interfaces. Differences between liners or caps were off by 0.39 eV, or 128% of their measured size. Real liners and caps are often amorphous, and ours are crystals."], "members": [{"member": "coincidence interface of Mo(001) with TiN(001)", "r²SCAN": -2.79, "PBEsol": -2.63, "RPBE": -2.42}, {"member": "coincidence interface of Mo(110) with Ti-terminated TiN(111)", "r²SCAN": 0.06, "PBEsol": 0.13, "RPBE": 0.11}, {"member": "coincidence interface of Mo(110) with β-Si3N4(0001)", "note": "For Zr in place of Mo, with one Mo vacancy, at the interface: in this narrow cell it can travel through its periodic image, by a closed row of displaced atoms or by leaving a part of itself behind, which is no lone defect's route. Such forms, and the hops whose proposed paths do so, were set aside. ", "r²SCAN": -1.53, "PBEsol": -1.17, "RPBE": -1.36}], "agreement": {"margin": 0.05, "all methods": {"on_each_member's_sign": {"agree": 3, "disagree": 0}, "on_each_pair's_order": {"agree": 3, "disagree": 0}}, "PBEsol against r²SCAN": {"on_each_member's_sign": {"agree": 3, "disagree": 0}, "on_each_pair's_order": {"agree": 3, "disagree": 0}, "mean_difference": 0.197, "mean_absolute_difference_as_percent_of_the_mean_size": 13.5, "mean_absolute_difference_in_changes_between_members_as_percent_of_their_mean_size": 10.2}, "RPBE against r²SCAN": {"on_each_member's_sign": {"agree": 3, "disagree": 0}, "on_each_pair's_order": {"agree": 3, "disagree": 0}, "mean_difference": 0.197, "mean_absolute_difference_as_percent_of_the_mean_size": 13.5, "mean_absolute_difference_in_changes_between_members_as_percent_of_their_mean_size": 11.2}}}]}